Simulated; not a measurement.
{"series": "Local modes of Ge_Al–N_i in wurtzite AlN, by charge", "what_changes": "the charge", "about": "These values are gathered from the members' own records, and the series may have further members that aren't given here. A pair of members is compared in the methods that have both. The methods disagree on it if two put it in opposite orders, each by more than any stated margin, and it's otherwise too close to tell if one is within that margin. Signs are counted likewise. A percentage is null where the mean size is within the margin. Agreement between methods doesn't show that they're right.", "quantities": [{"quantity": "the harmonic wavenumber of the highest local vibrational mode of the defect's light atoms and their neighbours, in cm⁻¹", "methods_and_checks": ["Plane-wave PAW DFT in VASP, by finite displacements, in cells of 64 to 224 sites. Each method relaxes the defect itself, on one fixed lattice. A mode counts as local only outside the host's phonon bands, so a defect with none may still vibrate faster than one whose mode lies in a gap between them. Another method's value is for the mode that is highest in r²SCAN, though it may not be that method's own highest. It's r²SCAN's value times their ratio, which may be from a smaller cell or fewer k-points. A small v is a vacancy. For modes of heavier atoms, r²SCAN passed a check against 45 measured lines in semiconductors, with none in an oxide. It found no mode for one. Its harmonic values of the rest were 2.0% off on average and 9% at worst, and its changes between defects in one host were 8% off, with the right sign in 269 of the 270 that were over 3%. HSE06 was about 2% off, and PBEsol and RPBE 3 to 4% too low."], "members": [{"member": "-2", "note": "In r²SCAN it lies 16% above the host's phonon bands. It's mostly a motion of the atoms about the light ones.", "r²SCAN": 1046.0, "HSE06": 1043.0, "PBEsol": 1020.0, "RPBE": 1027.0}, {"member": "0", "note": "In r²SCAN it lies 27% above the host's phonon bands. The light atom with the largest share is N (60%), which is nearest to N at 1.48 Å and Ge at 1.75 Å.", "r²SCAN": 1142.0, "HSE06": 1191.0, "PBEsol": 1133.0, "RPBE": 1118.0}, {"member": "+1", "note": "In r²SCAN it lies 42% above the host's phonon bands. The light atom with the largest share is N (48%), which is nearest to N at 1.35 Å and Al at 1.84 Å.", "r²SCAN": 1279.0, "HSE06": 1353.0, "PBEsol": 1266.0, "RPBE": 1251.0}], "agreement": {"margin": 10.0, "all methods": {"on_each_member's_sign": {"agree": 3, "disagree": 0}, "on_each_pair's_order": {"agree": 3, "disagree": 0}}, "HSE06 against r²SCAN": {"on_each_member's_sign": {"agree": 3, "disagree": 0}, "on_each_pair's_order": {"agree": 3, "disagree": 0}, "mean_difference": 40.0, "mean_absolute_difference_as_percent_of_the_mean_size": 3.6, "mean_absolute_difference_in_changes_between_members_as_percent_of_their_mean_size": 33.0}, "PBEsol against r²SCAN": {"on_each_member's_sign": {"agree": 3, "disagree": 0}, "on_each_pair's_order": {"agree": 3, "disagree": 0}, "mean_difference": -16.0, "mean_absolute_difference_as_percent_of_the_mean_size": 1.4, "mean_absolute_difference_in_changes_between_members_as_percent_of_their_mean_size": 7.3}, "RPBE against r²SCAN": {"on_each_member's_sign": {"agree": 3, "disagree": 0}, "on_each_pair's_order": {"agree": 3, "disagree": 0}, "mean_difference": -23.7, "mean_absolute_difference_as_percent_of_the_mean_size": 2.0, "mean_absolute_difference_in_changes_between_members_as_percent_of_their_mean_size": 3.9}}}]}